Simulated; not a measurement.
{"series": "Reactions with HCOOH in the gas: protolysis, by its H–HCOO, at a precursor's dmpd", "what_changes": "the precursor, which may be a fragment of one or the product of its earlier exchanges, and may never have been made", "about": "These values are gathered from the members' own records, and the series may have further members that aren't given here. A pair of members is compared in the methods that have both. The methods disagree on it if two put it in opposite orders, each by more than any stated margin, and it's otherwise too close to tell if one is within that margin. Signs are counted likewise. A percentage is null where the mean size is within the margin. Agreement between methods doesn't show that they're right.", "quantities": [{"quantity": "the reaction's enthalpy at 298 K, in kJ/mol", "methods_and_checks": ["Single points in def2-TZVPD in PySCF, on ωB97X-D3(BJ) structures (or in a few cases ωB97X-V's) that the learned potential OrbMol-v2 proposed, with harmonic thermal terms. Each is one reaction of free molecules in the gas, which was listed by rule, and the pair may react faster in another way. Against measurements on small molecules, ωB97M-V missed three of our five marks. Its reaction enthalpies are off by 7 kJ/mol on average (8%) in 27 cases with no transition metal, which passed, and by 20 (24%) in 14 with one, which missed. Its 16 rates of abstraction are off threefold on average, which passed. Its 12 other rates are off twentyfold, and their changes between like cases by 106%, which missed. The worst are its only two of transition metals: Ti(NMe2)4 with NH3 is ten million times too slow, for no known reason, and Fe(CO)4 with H2, which changes spin, 20,000 times too fast. Its 20 activation energies are off by 7 kJ/mol (42%), which missed. In that order CCSD(T), which lacks that Ti case, is off by 6%, 16%, elevenfold, eightfold and 21%. Four more cases have no calculated rate. Nearly all the rates are of silanes and germanes, and none is of Mo, W, Ru, Rh or Ir, nor of an exchange between centres, a silylation, an addition to an oxo or a transfer of O."], "members": [{"member": "Ru(EtCp)(dmpd) + HCOOH → Ru(EtCp)(HCOO) + Hdmpd (dmpd is 2,4-dimethylpentadienyl, C7H11) (EtCp is ethylcyclopentadienyl, C7H9)", "note": "Its own record has doubts.", "ωB97M-V": 108.7, "PW6B95-D3(BJ)": 107.9, "PBE0-D3(BJ)": 122.0, "r²SCAN-D4": 113.3}, {"member": "Ru(dmpd)2 + HCOOH → Ru(HCOO)(dmpd) + Hdmpd (dmpd is 2,4-dimethylpentadienyl, C7H11)", "note": "Its own record has doubts.", "ωB97M-V": 76.9, "PW6B95-D3(BJ)": 74.4, "PBE0-D3(BJ)": 85.2, "r²SCAN-D4": 74.4}], "agreement": {"margin": 4.0, "all methods": {"on_each_member's_sign": {"agree": 2, "disagree": 0}, "on_each_pair's_order": {"agree": 1, "disagree": 0}}, "PW6B95-D3(BJ) against ωB97M-V": {"on_each_member's_sign": {"agree": 2, "disagree": 0}, "on_each_pair's_order": {"agree": 1, "disagree": 0}, "mean_difference": -1.65, "mean_absolute_difference_as_percent_of_the_mean_size": 1.8, "mean_absolute_difference_in_changes_between_members_as_percent_of_their_mean_size": 5.3}, "PBE0-D3(BJ) against ωB97M-V": {"on_each_member's_sign": {"agree": 2, "disagree": 0}, "on_each_pair's_order": {"agree": 1, "disagree": 0}, "mean_difference": 10.8, "mean_absolute_difference_as_percent_of_the_mean_size": 11.6, "mean_absolute_difference_in_changes_between_members_as_percent_of_their_mean_size": 15.7}, "r²SCAN-D4 against ωB97M-V": {"on_each_member's_sign": {"agree": 2, "disagree": 0}, "on_each_pair's_order": {"agree": 1, "disagree": 0}, "mean_difference": 1.05, "mean_absolute_difference_as_percent_of_the_mean_size": 3.8, "mean_absolute_difference_in_changes_between_members_as_percent_of_their_mean_size": 22.3}}}, {"quantity": "the enthalpy of the fastest path's highest saddle over the free reactants at 298 K, in kJ/mol", "methods_and_checks": ["Single points in def2-TZVPD in PySCF, on ωB97X-D3(BJ) structures (or in a few cases ωB97X-V's) that the learned potential OrbMol-v2 proposed, with harmonic thermal terms. Each is one reaction of free molecules in the gas, which was listed by rule, and the pair may react faster in another way. Against measurements on small molecules, ωB97M-V missed three of our five marks. Its reaction enthalpies are off by 7 kJ/mol on average (8%) in 27 cases with no transition metal, which passed, and by 20 (24%) in 14 with one, which missed. Its 16 rates of abstraction are off threefold on average, which passed. Its 12 other rates are off twentyfold, and their changes between like cases by 106%, which missed. The worst are its only two of transition metals: Ti(NMe2)4 with NH3 is ten million times too slow, for no known reason, and Fe(CO)4 with H2, which changes spin, 20,000 times too fast. Its 20 activation energies are off by 7 kJ/mol (42%), which missed. In that order CCSD(T), which lacks that Ti case, is off by 6%, 16%, elevenfold, eightfold and 21%. Four more cases have no calculated rate. Nearly all the rates are of silanes and germanes, and none is of Mo, W, Ru, Rh or Ir, nor of an exchange between centres, a silylation, an addition to an oxo or a transfer of O."], "members": [{"member": "Ru(EtCp)(dmpd) + HCOOH → Ru(EtCp)(HCOO) + Hdmpd (dmpd is 2,4-dimethylpentadienyl, C7H11) (EtCp is ethylcyclopentadienyl, C7H9)", "note": "Its own record has doubts.", "ωB97M-V": 65.1, "PW6B95-D3(BJ)": 68.2, "PBE0-D3(BJ)": 61.0, "r²SCAN-D4": 43.7}, {"member": "Ru(dmpd)2 + HCOOH → Ru(HCOO)(dmpd) + Hdmpd (dmpd is 2,4-dimethylpentadienyl, C7H11)", "note": "Its own record has doubts.", "ωB97M-V": 35.0, "PW6B95-D3(BJ)": 39.9, "PBE0-D3(BJ)": 32.8, "r²SCAN-D4": 15.9}], "agreement": {"margin": 4.0, "all methods": {"on_each_member's_sign": {"agree": 2, "disagree": 0}, "on_each_pair's_order": {"agree": 1, "disagree": 0}}, "PW6B95-D3(BJ) against ωB97M-V": {"on_each_member's_sign": {"agree": 2, "disagree": 0}, "on_each_pair's_order": {"agree": 1, "disagree": 0}, "mean_difference": 4.0, "mean_absolute_difference_as_percent_of_the_mean_size": 8.0, "mean_absolute_difference_in_changes_between_members_as_percent_of_their_mean_size": 6.0}, "PBE0-D3(BJ) against ωB97M-V": {"on_each_member's_sign": {"agree": 2, "disagree": 0}, "on_each_pair's_order": {"agree": 1, "disagree": 0}, "mean_difference": -3.15, "mean_absolute_difference_as_percent_of_the_mean_size": 6.3, "mean_absolute_difference_in_changes_between_members_as_percent_of_their_mean_size": 6.3}, "r²SCAN-D4 against ωB97M-V": {"on_each_member's_sign": {"agree": 2, "disagree": 0}, "on_each_pair's_order": {"agree": 1, "disagree": 0}, "mean_difference": -20.2, "mean_absolute_difference_as_percent_of_the_mean_size": 40.5, "mean_absolute_difference_in_changes_between_members_as_percent_of_their_mean_size": 7.6}}}]}